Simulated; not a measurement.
{"reaction": "Hf(N(CH3)2)3Cp + AlH3 → HfH(N(CH3)2)2Cp + AlH2(N(CH3)2)", "what": "Exchange of ligands in the gas: N(CH3)2 on Hf changes places with H on the Al of AlH3.", "abbreviations": {"Cp": "cyclopentadienyl, C5H5"}, "about": "One reaction of two uncharged molecules in the gas. The first is a precursor for atomic layer or chemical vapour deposition, a fragment of one or the product of its earlier exchanges, and the other a co-reactant, etchant, by-product or radical that it may meet. Such reactions run where doses overlap, and are only analogues of those on a surface. The reaction was listed by rule, so the same pair may react faster in another way, and its molecules may never have been made. Each is taken as a monomer, though some, such as BH3 and many of Al's, dimerise. Formulas show which atoms are joined, and no multiple bonds.", "method": {"program": "PySCF 2.15.1, in Gaussian basis sets with density fitting. Elements beyond Kr have scalar-relativistic core potentials, and lighter ones no relativity.", "search": "The learned potential OrbMol-v2 searched each molecule's shapes, conformers and spins. It sought the path from random guesses with the bonds half made, and by drawing the free molecules together, and followed each saddle down on both sides. Isomers of one complex are taken to interconvert freely.", "structures": "The lowest few forms of each molecule and the lowest path's saddles were relaxed in ωB97X-D3(BJ), in def2-TZVP with def2-SVP on C and H. So were that path's intermediates, and the reactants' complex and the deepest one where the potential binds them by over 34 kJ/mol, in one whole spin. That functional also gave the harmonic vibrations (by finite differences), the dipoles, the Mayer bond orders and the Hirshfeld charges, whose free atoms are spherical, spin-restricted Hartree–Fock ones.", "energies": "Single points on those structures in def2-TZVPD, with no counterpoise correction. ωB97M-V is the main method, and each molecule has the spin that is lowest in it. Open shells are unrestricted, and so is a singlet saddle, pair's complex or molecule with a partly filled d shell, where ωB97X-D3(BJ) finds that lower. Those states were tested for stability only in that functional, from which the others start. The d⁰ molecules of Cr, Ru and Os were tested too, unless a doubt says otherwise, but are taken as open shells only where all four functionals prefer that by 8 kJ/mol or more, since exact exchange favours it. Other singlet molecules are restricted and untested. r²SCAN has no exact exchange, and usually puts barriers too low. Spin–orbit coupling is left out, but for the levels of free O, OH and halogen atoms, which are from separate first-order PBE0 runs in our DFT code.", "thermal_terms": "Ideal gases at 1 bar, of rigid rotors with unscaled harmonic vibrations, each in one conformer. The entropy of modes under about 100 cm⁻¹ is damped by Grimme's formula. All the methods share these terms.", "rates": "Transition-state theory from the free reactants over each saddle, with Eckart's tunnelling. That is in series with their meeting, as hard spheres 5 Å across, and with the products' parting, by detailed balance with such a meeting (or for a single product, with its falling apart at kT/h). They're forward rates, in the limit of high pressure, with any complex in a steady state. An error of 10 kJ/mol changes one eightfold at 300 °C. The shared entropies' error can be tenfold too, and isn't in the spread."}, "known_errors": ["Against measurements on small molecules, ωB97M-V missed three of our five marks. Its reaction enthalpies are off by 7 kJ/mol on average (8%) in 27 cases with no transition metal, which passed, and by 20 (24%) in 14 with one, which missed. Its 16 rates of abstraction are off threefold on average, which passed. Its 12 other rates are off twentyfold, and their changes between like cases by 106%, which missed. The worst are its only two of transition metals: Ti(NMe2)4 with NH3 is ten million times too slow, for no known reason, and Fe(CO)4 with H2, which changes spin, 20,000 times too fast. Its 20 activation energies are off by 7 kJ/mol (42%), which missed. In that order CCSD(T), which lacks that Ti case, is off by 6%, 16%, elevenfold, eightfold and 21%. Four more cases have no calculated rate. Nearly all the rates are of silanes and germanes, and none is of Mo, W, Ru, Rh or Ir, nor of an exchange between centres, a silylation, an addition to an oxo or a transfer of O.", "In 47 random cases with a rate, most of them small, a separate search from other random starts gave one over ten times higher in 1 (2%), by 300,000 times, and over ten times lower in 2.", "DFT refines only the potential's lowest saddle for a stage, unless that fails. "], "molecules": {"Hf(N(CH3)2)3Cp": {"spin": "singlet", "reacting_bonds": ["Hf–N 2.05 Å, order 1.04"], "charges_e": ["Hf +0.63"], "dipole_D": 0.23, "symmetry_number": 1}, "AlH3": {"spin": "singlet", "reacting_bonds": ["Al–H 1.59 Å, order 0.95"], "charges_e": ["Al +0.49"], "dipole_D": 0.0, "symmetry_number": 6}, "HfH(N(CH3)2)2Cp": {"spin": "singlet", "reacting_bonds": ["Hf–H 1.88 Å, order 0.98"], "charges_e": ["Hf +0.54"], "dipole_D": 1.88, "symmetry_number": 1}, "AlH2(N(CH3)2)": {"spin": "singlet", "reacting_bonds": ["Al–N 1.77 Å, order 1.20"], "charges_e": ["Al +0.49"], "dipole_D": 1.06, "symmetry_number": 2}}, "reaction_enthalpy_at_298_K_kJ_mol": {"ωB97M-V": -13.4, "PW6B95-D3(BJ)": -12.6, "PBE0-D3(BJ)": -12.6, "r²SCAN-D4": -14.4, "range": "1.8 kJ/mol, 14% of their mean size", "signs": "agree"}, "of_which_zero_point_kJ_mol": 6.9, "reaction_entropy_at_298_K_J_mol_K": 15.9, "ωB97M-V_reaction_free_energy_at_1_bar_kJ_mol": {"100 °C": -20.0, "200 °C": -22.6, "300 °C": -25.4, "400 °C": -28.2}, "paths": [{"whole_spin": "singlet", "tries": 100, "path": "The lowest found. A lower one may exist.", "stages": [{"no_saddle_in_DFT": "On the potential the free reactants can fall together into an intermediate with both the old and the new bonds with no barrier. ωB97X-D3(BJ) single points at 24 places on that approach, from +7 to -179 kJ/mol over those molecules in their lowest spins, rise by 6 kJ/mol, so there may be a barrier of up to about that, but a search from their top found no saddle of this reaction."}, {"no_barrier": "On the potential the free products can fall together into an intermediate with both the old and the new bonds with no barrier. ωB97X-D3(BJ) single points at 23 places on that approach, from +8 to -188 kJ/mol over those molecules in their lowest spins, show none over 4 kJ/mol, though one between two of them wouldn't show, and that functional and basis tend to bind more than ωB97M-V does."}], "lowest_complexes_found": [{"what": "the products' complex", "enthalpy_over_the_free_reactants_at_298_K_kJ_mol": {"ωB97M-V": -176.8, "PW6B95-D3(BJ)": -172.9, "PBE0-D3(BJ)": -169.1, "r²SCAN-D4": -164.8, "range": "12.0 kJ/mol, 7% of their mean size", "signs": "agree"}, "entropy_at_298_K_J_mol_K": -188.8, "parting": ["Hf–N 2.36 Å, order 0.45", "Al–H 4.23 Å, order 0.00"], "forming": ["Hf–H 1.87 Å, order 0.97", "Al–N 1.92 Å, order 0.67"], "other_bonds_between_the_two": ["N–Al 1.92 Å, order 0.68"], "charge_on_the_first_reactants_atoms_e": 0.23}, {"what": "an intermediate with both the old and the new bonds", "enthalpy_over_the_free_reactants_at_298_K_kJ_mol": {"ωB97M-V": -163.6, "PW6B95-D3(BJ)": -170.0, "PBE0-D3(BJ)": -164.3, "r²SCAN-D4": -163.1, "range": "6.9 kJ/mol, 4% of their mean size", "signs": "agree"}, "entropy_at_298_K_J_mol_K": -190.9, "parting": ["Hf–N 2.27 Å, order 0.52", "Al–H 1.66 Å, order 0.58"], "forming": ["Hf–H 2.11 Å, order 0.36", "Al–N 1.92 Å, order 0.66"], "other_bonds_between_the_two": ["Hf–Al 3.03 Å, order 0.21"], "charge_on_the_first_reactants_atoms_e": 0.17}]}], "rates": {"no_saddle": "The methods enter only by the reaction's free energy, so their agreement says nothing of the rate's error.", "°C": [100, 200, 300, 400], "log10_rate_constant_cm3_per_molecule_and_s": {"hard spheres": [-9.4, -9.3, -9.3, -9.3]}, "ωB97M-V_log10_chance_per_collision": [0.0, 0.0, 0.0, 0.0], "ωB97M-V_limited_at_300_°C_by": "the reactants' meeting, so this is only a ceiling, and the need to line up can make the real rate far lower"}, "doubts": ["Some of these results are doubtful; see the notes after them."], "notes_on_the_results": {"doubts": ["A stage of the singlet path has no saddle in DFT, and its rate takes that stage to be no bottleneck.", "At 100 °C and 1 bar a complex's free energy in ωB97M-V is 87 kJ/mol under both the free reactants' and the products'. So once collisions have cooled it the pair can be held there, and the products may come far more slowly than this rate, which counts only free reactants."]}, "run_times": ["search over shapes, conformers and spins, with the learned potential OrbMol-v2, 2 runs (30 to 38 atoms): 144 to 230 s each on 16 vCPUs (AMD EPYC).", "ωB97X-D3(BJ) relaxations and vibrations, and single points in four functionals, in PySCF, 2 runs (30 to 38 atoms): 2,460 to 7,710 s each on 16 vCPUs (AMD EPYC).", "search over shapes, conformers and spins, with the learned potential OrbMol-v2, 2 runs (4 to 12 atoms): 13 to 33 s each on 4 vCPUs (AMD EPYC, Intel Xeon).", "ωB97X-D3(BJ) relaxations and vibrations, and single points in four functionals, in PySCF, 2 runs (4 to 12 atoms): 15 to 282 s each on 4 vCPUs (AMD EPYC).", "search for a reaction's path, with the learned potential OrbMol-v2 (42 atoms): 3,736 s on 16 vCPUs (AMD EPYC).", "ωB97X-D3(BJ) single points along a path, and a saddle search from its top, in PySCF (42 atoms): 32,322 s on 32 vCPUs (AMD EPYC).", "ωB97X-D3(BJ) single points along a path, in PySCF (42 atoms): 1,149 s on 32 vCPUs (AMD EPYC).", "ωB97X-D3(BJ) relaxation of a complex, its vibrations, and single points in four functionals, in PySCF, 3 runs (42 atoms): 7,640 to 12,131 s each on 32 vCPUs (AMD EPYC)."]}